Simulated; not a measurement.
{"capacitor": "A film of polar (Pca2₁) Hf₀.₅Zr₀.₅O₂ (001), 8 cation planes thick, at the polar bulk's lattice, between W(110) electrodes, polarised upwards, with one added O atom in the bottom electrode", "model": "It's a periodic stack at 0 K, which starts as one domain with abrupt, coherent interfaces, though the search may move their outermost anions. One slab of the electrode joins the film's top to the next image's bottom, which shorts the capacitor. The cell's area is 79.2 Å², each plane has 6 of the film's cations, and the electrodes are strained onto it. The alloy is one ordered arrangement, with the same composition in every layer, so its gap can differ from a random alloy's. Unless a change is named, the film starts stoichiometric, with each face ending in half of a plane of O, one for each outermost cation. Polarisation is counted from the cubic fluorite's, with every O kept between its two planes of cations.", "method": "Plane-wave PAW DFT in VASP 6.6.1 at 520 eV, with 2 irreducible k-points, Gaussian smearing of 0.15 eV and no spin. For each face the learned potential PET-MAD proposed structures, from a basin-hopping search of the registry and the outermost atoms' places, at one orientation of the electrode. Where it found several low ones, they were ranked by three DFT steps each, in a film of 6 cation planes whose middle was held as in the bulk. The whole stack's atoms and its third cell vector were then relaxed in r²SCAN+rVV10, with PET-MAD proposing the steps. Every other method is a single point on that structure. In that relaxed stack PET-MAD tried 24 places for the atom. Its lowest was relaxed in r²SCAN+rVV10, as a neutral cell. The defect repeats every 79 Å² (1.3×10¹⁴ cm⁻²), with its nearest image 5.2 Å away. A defect can trade electrons with the electrodes, and a charged one is then a sheet of charge, which can cost more than a dilute one would. The O comes from O₂ at 0 K, with no zero-point energy or correction of the molecule's binding. Where atoms took each other's sites, the defect is given where it ended. The bands' shifts are those of the electrostatic potential at the cations. A barrier is the distance from the Fermi level to the film's band edge, extrapolated to its outermost cations along the straight line of the electrostatic potential at its middle's atoms, whose slope is the field. In a polar (001) fluorite that line is fitted with a tail from each face, which falls to 31% a plane, so its field is the one that the middle would have without the faces' distortions. r²SCAN+rVV10's edges are those of a crystal that repeats the film's middle, on a Γ-centred mesh and without spin–orbit coupling. A layer's offset is null where it lacks a fifth or more of the bulk's anions.", "known_errors": "These energies have no measured values to be checked against. Faces of nearly the same energy can have very different barriers, and the search can miss a lower one. Between HfO₂, Hf₀.₅Zr₀.₅O₂ and ZrO₂ on one electrode, beyond the usual shift between those films, 30% of the barriers differed by over 0.25 eV (14% of their mean), and the worst by 2.5 eV, which can reverse the change on switching. So such a difference may come from the face that was found, and not from the film or electrode.", "numerical_checks": "The relaxation took 7 DFT points, and left a largest force of 0.059 eV/Å. A single point with spin ended with no moment over 0.05 µB.", "doubts": ["Some of these results are doubtful; see the notes after them."], "the_film's_bulk": {"lattice": "stress-free", "atoms_in_its_cell": 12, "that_cell's_r²SCAN+rVV10_edges_A": [5.245, 5.035, 5.057], "angles_deg": [90.0, 90.0, 90.0], "gaps_eV": {"r²SCAN+rVV10": 4.59, "PBEsol": 4.03, "LDA": 3.97, "RPBE": 4.14, "TASK": 5.33, "HSE06": 5.75}, "the_polar_phase's_r²SCAN+rVV10_polarisation_across_the_film_uC_per_cm2": 54.7, "its_PBEsol_optical_permittivity": 5.22}, "the_electrodes": {"crystal": "bcc W", "face": "W(110)", "r²SCAN+rVV10_bulk_a_b_c_A": [3.153, 3.153, 3.153], "principal_strains_to_fit_the_film_percent": [2.1, 0.3], "atomic_planes": 5, "atoms_in_its_first_plane": {"W": 11}}, "energy_to_make_it_eV": {"r²SCAN+rVV10": -0.94, "PBEsol": -0.89, "LDA": -1.49, "RPBE": -0.08, "the_methods_agree_in_sign": "yes", "PBEsol_on_a_finer_k-mesh": -0.91}, "without_the_defect": {"outcome": "It stays polar, with 107% of the bulk's polarisation across its middle.", "r²SCAN+rVV10_barriers_at_the_bottom_and_top_eV": {"for_electrons": [1.56, 2.04], "for_holes": [3.06, 2.58]}, "r²SCAN+rVV10_upward_field_MV_per_cm": 2.7}, "r²SCAN+rVV10_surroundings": {"the_moved_or_added_atom": {"height_above_the_bottom_cation_plane_A": -3.25, "its_nearest_atoms_A": "W 1.97; W 2.01; W 2.02; W 2.04; O 2.42; O 2.54; W 2.86; W 2.87", "Bader_charge_e": -1.14, "depth_past_the_electrode's_first_plane_of_metal_A": 0.44}, "electrons_that_the_electrode's_own_atoms_gain_at_the_bottom_and_top_by_Bader": [-1.05, -0.07], "cation_planes_from_the_bottom": {"height_A": [0.0, 2.5, 5.03, 7.56, 10.08, 12.6, 15.11, 17.6], "cations'_offset_above_their_layer's_anions_A": [null, 0.29, 0.31, 0.31, 0.31, 0.32, 0.32, null], "that_offset_in_the_bulk_A": [0.29, 0.29, 0.29, 0.29, 0.29, 0.29, 0.29, 0.29], "states_at_the_Fermi_level_per_eV_and_cation": [0.096, 0.0058, 0.00028, 2.4e-05, 4.7e-05, 0.00056, 0.008, 0.21], "cations'_mean_Bader_charge_e": [2.46, 2.67, 2.67, 2.67, 2.67, 2.67, 2.66, 2.28], "that_offset_without_the_defect_A": [null, 0.29, 0.31, 0.31, 0.31, 0.32, 0.32, null], "the_defect's_shift_of_the_bands_against_the_Fermi_level_eV": [-0.02, 0.01, 0.01, 0.01, 0.01, 0.01, 0.01, 0.01]}}, "r²SCAN+rVV10_structure": {"formula": "O97Hf24Zr24W55", "cell_A": [[5.245, 0.0, 0.0], [0.005, 15.105, 0.0], [-0.302, 3.611, 31.81]], "only_these_atoms_are_printed": "those within 4.5 Å of the defect", "atoms_x_y_z_A": "W 3.91 0.41 -7.26; W 1.53 14.14 -7.24; W 4.37 12.77 -7.21; W 0.13 14.94 -5.08; W 4.89 2.50 -5.07; W 2.49 1.10 -5.06; W 3.39 10.67 -5.01; W 0.55 12.05 -5.01; W 2.89 13.44 -4.98; O 5.06 14.18 -3.25; W 3.40 3.14 -2.96; W 2.02 11.27 -2.93; W 4.84 9.96 -2.87; W 3.86 0.64 -2.83; W 1.04 1.88 -2.77; W 1.70 14.33 -2.69; W 4.24 12.43 -2.58; O 3.36 14.19 -1.37; O 0.69 13.39 -1.14; Hf 5.10 15.04 0.00; Zr 2.44 12.66 0.00"}, "notes_on_the_results": {"doubts": ["The moved or added atom left the layer that it was put in, so the energy is that of the place where it ended."]}, "run_times": ["r²SCAN+rVV10 relaxation of the film's bulk crystal in VASP (12 atoms): 974 s on 32 vCPUs (AMD EPYC).", "r²SCAN+rVV10, PBEsol, LDA, RPBE, TASK band edges of the film's bulk crystal in VASP (12 atoms): 110 s on 32 vCPUs (AMD EPYC).", "HSE06 band edges of the film's bulk crystal in VASP (12 atoms): 2,856 s on 32 vCPUs (AMD EPYC).", "r²SCAN+rVV10 Berry phases and PBEsol optical permittivity of the film's bulk crystal in VASP (12 atoms): 1,084 s on 32 vCPUs (AMD EPYC).", "r²SCAN+rVV10 relaxation of an electrode's bulk crystal in VASP (2 atoms): 181 s on 16 vCPUs (AMD EPYC).", "r²SCAN+rVV10 relaxation and single points of a molecule in VASP (2 atoms): 313 s on 16 vCPUs (AMD EPYC).", "search for an interface's structure with the learned potential PET-MAD, 2 runs (127 atoms): 578 to 656 s each on 32 vCPUs (Intel Xeon).", "first relaxation of a capacitor with the learned potential PET-MAD, 8 runs (163 to 199 atoms): 20 to 67 s each on 8 vCPUs (AMD EPYC).", "r²SCAN+rVV10 relaxation of a capacitor in VASP, with steps from PET-MAD, 10 runs (163 to 200 atoms): 1,349 to 5,284 s each on 32 vCPUs (AMD EPYC, Intel Xeon).", "search for a defect's site with the learned potential PET-MAD (199 atoms): 140 s on 32 vCPUs (Intel Xeon).", "r²SCAN+rVV10 single point of a capacitor in VASP, with Bader charges by critic2, 2 runs (199 to 200 atoms): 2,313 to 2,391 s each on 32 vCPUs (AMD EPYC, Intel Xeon).", "PBEsol, LDA, RPBE single points of a capacitor in VASP, 2 runs (199 to 200 atoms): 1,435 to 1,621 s each on 32 vCPUs (AMD EPYC, Intel Xeon).", "PBEsol single point of a capacitor in VASP, 2 runs (199 to 200 atoms): 2,219 to 2,415 s each on 32 vCPUs (AMD EPYC, Intel Xeon).", "r²SCAN+rVV10 single point of a capacitor with spin in VASP, 2 runs (199 to 200 atoms): 2,469 to 6,721 s each on 32 vCPUs (AMD EPYC).", "tighter r²SCAN+rVV10 single point of a capacitor with spin in VASP (199 atoms): 4,264 s on 32 vCPUs (AMD EPYC).", "TASK single point of a capacitor in VASP (199 atoms): 2,053 s on 32 vCPUs (AMD EPYC).", "r²SCAN+rVV10 band edges and Berry phase of a crystal that repeats the film's middle in VASP (12 atoms): 81 s on 32 vCPUs (AMD EPYC)."]}